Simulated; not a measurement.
{"material": "Pnma Sb₂S₃(100) on I-4 ZnIn₂Se₄(100)", "family": "junctions of semiconductors and insulators", "design": {"substrate": "ZnIn2Se4", "film": "Sb2S3", "fit": 1}, "method": "One abrupt interface between two stoichiometric slabs in vacuum, at 0 K, with the film strained to the substrate. Indices are on the axes of each space group's standard setting. Each crystal was relaxed beforehand in r²SCAN+rVV10 in VASP. The learned potential PET-MAD ranked its faces and endings, and with D3 chose the arrangement, and but for magnetic metals and some other magnets set the film's thinning and inner displacements and each slab's far face, which DFT holds as they are. r²SCAN+rVV10 in our DFT code (PAW, 480 eV, dipole correction) relaxed up to 6 Å on each side of the interface, and the same atoms of each slab alone, for up to three pairs of endings. The values are those of the pair with the highest work of separation less the cost of its two cuts, which is the potential's less what the bare slabs gain in DFT. Band edges are those of the unstrained bulk crystals in HSE06, plus any spin–orbit shift from r²SCAN in VASP, lined up by the atoms' potentials in each slab's middle, and followed to the interface along any field there.", "check_against_measurements": {"summary": "The valence offsets were compared with published measurements on 103 pairs, whatever face was measured, and the conduction offsets on 40, many of them derived from measured gaps. They were 0.91 and 0.93 eV off (root mean square). Half of the valence offsets were within 0.38 eV, but 19 missed by over 1 eV, and the worst by 3.9 eV. Sorted afterwards, those with a face that is said to be made neutral by a partly filled plane, or with a warning of a field, did no better than predicting no change, and those with a gap of over 6 eV were about 1.2 eV off. The work and the dipole are unchecked. About a fifth of the library was added after this comparison: most of its magnets, ordered alloys and semimetals, every crystal of over 24 atoms, and those with Pr, Nd or a noble gas.", "properties": {"valence offset": {"bar": "missed, with a mean error in a change of 0.92 eV, against a bar of 0.35 and 1.76 for predicting no change", "least_change_taken_as_resolved": "0.95 eV"}, "conduction offset": {"bar": "missed, with a mean error in a change of 0.70 eV, against a bar of 0.35 and 1.42 for predicting no change", "least_change_taken_as_resolved": "0.95 eV"}}}, "known_limit": "Our DFT code often warns that a k-mesh, which is shifted off Γ, lacks the crystal's symmetry. For 107 bulk crystals with that warning, the HSE06 gaps were within 0.1 eV of VASP's. Its effect on the slabs is untested.", "warnings": ["Nothing tests how far the two crystals would react in time, or whether this interface could be grown. Other faces, endings or oxygen contents can give very different values."], "caution": "Some of these results are doubtful; see the notes after them.", "substrate": {"formula": "ZnIn2Se4", "space_group": "I-4", "lattice_lengths_A": [5.704, 5.704, 11.548], "face": "(100)", "cells_in_the_ending": 1, "outer_planes_before_relaxing": "Se₂, ZnIn₂ at 1.6 Å, Se₃ at 3.0 Å (the cut goes through a plane of Se₃, and leaves it partly filled, with Se₂)", "on_the_relaxed_bare_face": "each element's outermost atom lies at a depth of 0.0 Å for Se, 1.3 Å for In and 2.0 Å for Zn", "hse06_gap_eV": 1.82, "r2scan_rvv10_gap_without_spin_orbit_coupling_eV": 1.47, "spin_orbit_coupling_included": true, "bare_ionisation_energy_eV": 6.76, "bare_electron_affinity_eV": 4.95}, "film": {"formula": "Sb2S3", "space_group": "Pnma", "lattice_lengths_A": [11.443, 3.839, 11.22], "face": "(100)", "cells_in_the_ending": 1, "outer_planes_before_relaxing": "S, SbS at 0.8 Å, SbS at 1.9 Å, SbS at 2.8 Å", "on_the_relaxed_bare_face": "each element's outermost atom lies at a depth of 0.0 Å for S and 0.7 Å for Sb", "note": "The lattice lengths are the unstrained crystal's, and the bare levels the strained film's.", "hse06_gap_eV": 1.78, "r2scan_rvv10_gap_without_spin_orbit_coupling_eV": 1.47, "spin_orbit_coupling_included": true, "bare_ionisation_energy_eV": 5.79, "bare_electron_affinity_eV": 4.0}, "fit": "3 cells of Sb₂S₃(100) on 2 of ZnIn₂Se₄(100), with [001] along [010], in 131.7 Å² and 232 atoms; the film is strained by +1.7% and +0.3% in the plane and −0.5% along its normal", "values": {"valence_offset_eV": 0.96, "conduction_offset_eV": 0.93, "work_of_separation_J_per_m2": 0.14, "shortest_distance_across_A": 3.3, "interface_dipole_eV": -0.01, "alignment": "staggered (type II), with the lower conduction edge in ZnIn₂Se₄ and the higher valence edge in Sb₂S₃"}, "standard_errors": {}, "definitions": {"valence_offset_eV": "The film's valence edge less the substrate's.", "conduction_offset_eV": "The film's conduction edge less the substrate's.", "work_of_separation_J_per_m2": "The energy to part the interface into two relaxed slabs, with the film still strained.", "shortest_distance_across_A": "The shortest distance between an atom of the substrate and one of the film.", "interface_dipole_eV": "How far joining raises the film's levels against the substrate's, from where a common vacuum level puts them."}, "search": ["the learned potential PET-MAD, with D3's dispersion, relaxed 32 placings, and has a work of separation of 0.14 J/m² for this one", "ZnIn₂Se₄ ends, before relaxing and in one cell of its face, in Se₂, ZnIn₂ at 1.6 Å, Se₃ at 3.0 Å (the cut goes through a plane of Se₃, and leaves it partly filled, with Se₂)", "Sb₂S₃ ends, before relaxing and in one cell of its face, in S, SbS at 0.8 Å, SbS at 1.9 Å, SbS at 2.8 Å"], "other_endings": [], "bonding": "shortest distance across 3.30 Å (S–Se, the film's atom first); contacts within 1.17 times their covalent radii and 0.7 Å of both atoms' shortest: none", "structure": {"cell_A": [[11.409, 0.0, 0.0], [0.0, 11.548, 0.0], [0.0, 0.0, 60.48]], "symbols": "Se Se Zn In In Se Se Se Se Zn In In Se Se Se Se Zn In In Se Se Se Se Zn In In Se Se Se Se Zn In In Se Se Se Se Zn In In Se Se Se Se Zn In In Se Se Se Se Zn In In Se Se Se Se Zn In In Se Se Se Se Zn In In Se Se Se Se Zn In In Se Se Se Se Zn In In Se Se Se Se Zn In In Se Se Se Se Zn In In Se Se Se Se Zn In In Se Se Se Se Zn In In Se Se S Sb S S Sb Sb S S Sb S S Sb S S Sb Sb S S Sb S S Sb S S Sb Sb S S Sb S S Sb S S Sb Sb S S Sb S S Sb S S Sb Sb S S Sb S S Sb S S Sb Sb S S Sb S S Sb S S Sb Sb S S Sb S S Sb S S Sb Sb S S Sb S S Sb S S Sb Sb S S Sb S S Sb S S Sb Sb S S Sb S S Sb S S Sb Sb S S Sb S S Sb S S Sb Sb S S Sb S", "substrate_atoms": 112, "positions_from_the_learned_potential_A": [[4.33, 10.2, 6.51], [1.54, 7.04, 6.56], [2.51, 6.18, 8.47], [3.22, 11.06, 8.56], [5.73, 8.53, 7.88], [1.35, 4.26, 9.44], [4.47, 1.53, 9.56], [4.18, 7.36, 9.71], [1.33, 9.95, 9.81], [5.71, 0.02, 11.09], [5.69, 5.77, 11.08], [2.84, 2.9, 11.08], [4.2, 10.03, 12.31], [1.62, 7.29, 12.43], [1.23, 1.52, 12.58], [4.35, 4.26, 12.7], [2.85, 5.77, 13.93], [2.85, 0.0, 13.93], [5.7, 8.66, 13.93], [1.35, 4.26, 15.16], [4.48, 1.52, 15.28], [4.08, 7.29, 15.43], [1.5, 10.03, 15.56], [5.7, 0.0, 16.78], [5.7, 5.77, 16.78], [2.85, 2.89, 16.78], [4.2, 10.03, 18.01], [1.62, 7.29, 18.13], [1.23, 1.52, 18.29], [4.35, 4.26, 18.41], [2.85, 5.77, 19.64], [2.85, 0.0, 19.64], [5.7, 8.66, 19.64], [1.35, 4.26, 20.87], [4.48, 1.52, 20.99], [4.08, 7.29, 21.14], [1.5, 10.03, 21.26], [5.7, 0.0, 22.49], [5.7, 5.77, 22.49], [2.85, 2.89, 22.49], [4.2, 10.03, 23.72], [1.62, 7.29, 23.84], [1.21, 1.51, 23.98], [4.35, 4.28, 24.11], [2.85, 5.81, 25.33], [2.83, 11.54, 25.32], [5.71, 8.66, 25.33], [1.56, 4.18, 26.62], [4.34, 1.62, 26.65], [4.09, 7.32, 26.89], [1.49, 10.03, 26.99], [0.37, 0.39, 28.02], [11.05, 5.29, 27.81], [2.85, 2.78, 28.56], [1.42, 1.24, 29.9], [4.21, 4.49, 29.96], [10.03, 10.2, 6.51], [7.24, 7.04, 6.56], [8.22, 6.18, 8.47], [8.92, 11.06, 8.56], [0.02, 8.53, 7.88], [7.06, 4.26, 9.44], [10.17, 1.53, 9.56], [9.88, 7.36, 9.71], [7.03, 9.95, 9.81], [0.01, 0.02, 11.09], [11.39, 5.77, 11.08], [8.54, 2.9, 11.08], [9.91, 10.03, 12.31], [7.33, 7.29, 12.43], [6.93, 1.52, 12.58], [10.06, 4.26, 12.7], [8.56, 5.77, 13.93], [8.56, 0.0, 13.93], [11.41, 8.66, 13.93], [7.05, 4.26, 15.16], [10.18, 1.52, 15.28], [9.79, 7.29, 15.43], [7.21, 10.03, 15.56], [11.41, 0.0, 16.78], [11.41, 5.77, 16.78], [8.56, 2.89, 16.78], [9.91, 10.03, 18.01], [7.33, 7.29, 18.13], [6.93, 1.52, 18.29], [10.06, 4.26, 18.41], [8.56, 5.77, 19.64], [8.56, 0.0, 19.64], [11.41, 8.66, 19.64], [7.05, 4.26, 20.87], [10.18, 1.52, 20.99], [9.79, 7.29, 21.14], [7.21, 10.03, 21.26], [11.41, 0.0, 22.49], [11.41, 5.77, 22.49], [8.56, 2.89, 22.49], [9.91, 10.03, 23.72], [7.33, 7.29, 23.84], [6.95, 1.49, 24.0], [10.05, 4.28, 24.12], [8.54, 5.81, 25.33], [8.59, 11.53, 25.35], [0.01, 8.67, 25.34], [7.2, 4.2, 26.61], [10.1, 1.54, 26.76], [9.79, 7.32, 26.87], [7.2, 10.02, 26.99], [5.95, 0.35, 27.81], [5.35, 5.32, 27.9], [8.53, 2.77, 28.52], [6.85, 1.32, 29.71], [9.99, 4.38, 29.86], [2.63, 1.02, 53.97], [0.96, 2.95, 53.3], [5.52, 2.94, 53.25], [10.49, 1.01, 52.2], [4.4, 1.02, 52.07], [8.27, 2.95, 51.33], [1.83, 2.94, 51.03], [6.92, 1.02, 50.32], [0.09, 1.02, 49.96], [9.72, 2.94, 49.3], [4.09, 1.03, 48.31], [5.84, 2.97, 47.64], [1.28, 2.94, 47.39], [7.62, 1.02, 46.56], [2.54, 1.02, 46.32], [9.95, 2.97, 45.63], [4.87, 2.96, 45.38], [11.22, 1.04, 44.55], [6.65, 1.01, 44.3], [8.41, 2.96, 43.64], [2.7, 1.03, 42.6], [0.94, 2.93, 41.95], [5.51, 2.98, 41.7], [10.57, 1.03, 40.85], [4.26, 1.05, 40.62], [8.24, 2.94, 39.92], [1.92, 2.95, 39.69], [6.98, 1.01, 38.85], [0.15, 1.06, 38.6], [9.8, 2.96, 37.94], [4.01, 1.03, 36.93], [5.81, 2.93, 36.25], [1.21, 2.93, 35.95], [7.53, 0.97, 35.24], [2.57, 1.0, 34.89], [10.08, 2.92, 34.28], [4.8, 2.94, 34.01], [11.19, 1.01, 33.07], [6.7, 1.0, 32.92], [8.35, 2.91, 32.37], [2.63, 4.87, 53.97], [0.96, 6.79, 53.3], [5.52, 6.79, 53.25], [10.49, 4.86, 52.2], [4.4, 4.87, 52.07], [8.27, 6.8, 51.33], [1.83, 6.79, 51.03], [6.92, 4.87, 50.32], [0.09, 4.87, 49.96], [9.72, 6.79, 49.3], [4.09, 4.88, 48.31], [5.84, 6.82, 47.64], [1.28, 6.79, 47.39], [7.62, 4.87, 46.56], [2.54, 4.87, 46.32], [9.95, 6.82, 45.63], [4.87, 6.81, 45.38], [11.22, 4.89, 44.55], [6.65, 4.86, 44.3], [8.41, 6.81, 43.64], [2.7, 4.88, 42.6], [0.94, 6.78, 41.95], [5.51, 6.83, 41.7], [10.57, 4.88, 40.85], [4.26, 4.9, 40.62], [8.24, 6.79, 39.92], [1.92, 6.8, 39.69], [6.98, 4.86, 38.85], [0.15, 4.91, 38.6], [9.8, 6.81, 37.94], [4.01, 4.85, 36.91], [5.78, 6.77, 36.27], [1.19, 6.77, 35.94], [7.54, 4.86, 35.21], [2.51, 4.86, 34.9], [10.08, 6.8, 34.22], [4.81, 6.76, 34.01], [11.2, 4.85, 33.1], [6.61, 4.85, 32.95], [8.34, 6.8, 32.28], [2.63, 8.71, 53.97], [0.96, 10.64, 53.3], [5.52, 10.64, 53.25], [10.49, 8.71, 52.2], [4.4, 8.72, 52.07], [8.27, 10.65, 51.33], [1.83, 10.64, 51.03], [6.92, 8.72, 50.32], [0.09, 8.72, 49.96], [9.72, 10.64, 49.3], [4.09, 8.73, 48.31], [5.84, 10.67, 47.64], [1.28, 10.64, 47.39], [7.62, 8.72, 46.56], [2.54, 8.72, 46.32], [9.95, 10.67, 45.63], [4.87, 10.66, 45.38], [11.22, 8.74, 44.55], [6.65, 8.71, 44.3], [8.41, 10.66, 43.64], [2.7, 8.73, 42.6], [0.94, 10.62, 41.95], [5.51, 10.68, 41.7], [10.57, 8.73, 40.85], [4.26, 8.75, 40.62], [8.24, 10.64, 39.92], [1.92, 10.65, 39.69], [6.98, 8.71, 38.85], [0.15, 8.76, 38.6], [9.8, 10.66, 37.94], [4.01, 8.67, 36.95], [5.79, 10.64, 36.26], [1.24, 10.63, 35.94], [7.52, 8.72, 35.21], [2.57, 8.72, 34.92], [10.07, 10.62, 34.21], [4.72, 10.62, 34.06], [11.22, 8.7, 33.04], [6.71, 8.69, 32.92], [8.39, 10.62, 32.28]], "relaxed_positions_A": [[4.33, 10.2, 6.51], [1.54, 7.04, 6.56], [2.51, 6.18, 8.47], [3.22, 11.06, 8.56], [5.73, 8.53, 7.88], [1.35, 4.26, 9.44], [4.47, 1.53, 9.56], [4.18, 7.36, 9.71], [1.33, 9.95, 9.81], [5.71, 0.02, 11.09], [5.69, 5.77, 11.08], [2.84, 2.9, 11.08], [4.2, 10.03, 12.31], [1.62, 7.29, 12.43], [1.23, 1.52, 12.58], [4.35, 4.26, 12.7], [2.85, 5.77, 13.93], [2.85, 0.0, 13.93], [5.7, 8.66, 13.93], [1.35, 4.26, 15.16], [4.48, 1.52, 15.28], [4.08, 7.29, 15.43], [1.5, 10.03, 15.56], [5.7, 0.0, 16.78], [5.7, 5.77, 16.78], [2.85, 2.89, 16.78], [4.2, 10.03, 18.01], [1.62, 7.29, 18.13], [1.23, 1.52, 18.29], [4.35, 4.26, 18.41], [2.85, 5.77, 19.64], [2.85, 0.0, 19.64], [5.7, 8.66, 19.64], [1.35, 4.26, 20.87], [4.48, 1.52, 20.99], [4.08, 7.29, 21.14], [1.5, 10.03, 21.26], [5.7, 0.0, 22.49], [5.7, 5.77, 22.49], [2.85, 2.89, 22.49], [4.2, 10.03, 23.72], [1.62, 7.29, 23.84], [1.21, 1.51, 23.97], [4.36, 4.28, 24.1], [2.85, 5.81, 25.34], [2.83, 11.54, 25.33], [5.71, 8.66, 25.34], [1.56, 4.17, 26.6], [4.33, 1.64, 26.61], [4.1, 7.31, 26.88], [1.5, 10.03, 26.99], [0.37, 0.42, 28.0], [11.06, 5.27, 27.84], [2.86, 2.77, 28.56], [1.41, 1.24, 29.9], [4.19, 4.5, 29.95], [10.03, 10.2, 6.51], [7.24, 7.04, 6.56], [8.22, 6.18, 8.47], [8.92, 11.06, 8.56], [0.02, 8.53, 7.88], [7.06, 4.26, 9.44], [10.17, 1.53, 9.56], [9.88, 7.36, 9.71], [7.03, 9.95, 9.81], [0.01, 0.02, 11.09], [11.39, 5.77, 11.08], [8.54, 2.9, 11.08], [9.91, 10.03, 12.31], [7.33, 7.29, 12.43], [6.93, 1.52, 12.58], [10.06, 4.26, 12.7], [8.56, 5.77, 13.93], [8.56, 0.0, 13.93], [11.41, 8.66, 13.93], [7.05, 4.26, 15.16], [10.18, 1.52, 15.28], [9.79, 7.29, 15.43], [7.21, 10.03, 15.56], [11.41, 0.0, 16.78], [11.41, 5.77, 16.78], [8.56, 2.89, 16.78], [9.91, 10.03, 18.01], [7.33, 7.29, 18.13], [6.93, 1.52, 18.29], [10.06, 4.26, 18.41], [8.56, 5.77, 19.64], [8.56, 0.0, 19.64], [11.41, 8.66, 19.64], [7.05, 4.26, 20.87], [10.18, 1.52, 20.99], [9.79, 7.29, 21.14], [7.21, 10.03, 21.26], [11.41, 0.0, 22.49], [11.41, 5.77, 22.49], [8.56, 2.89, 22.49], [9.91, 10.03, 23.72], [7.33, 7.29, 23.84], [6.95, 1.5, 23.99], [10.05, 4.28, 24.12], [8.54, 5.82, 25.35], [8.59, 11.54, 25.36], [0.01, 8.67, 25.35], [7.22, 4.19, 26.61], [10.1, 1.56, 26.73], [9.8, 7.31, 26.87], [7.19, 10.02, 26.98], [5.97, 0.39, 27.78], [5.37, 5.3, 27.91], [8.54, 2.77, 28.55], [6.83, 1.35, 29.7], [9.99, 4.37, 29.89], [2.58, 1.01, 53.97], [0.91, 2.94, 53.31], [5.46, 2.93, 53.25], [10.44, 1.01, 52.21], [4.34, 1.01, 52.08], [8.21, 2.94, 51.34], [1.77, 2.93, 51.03], [6.87, 1.01, 50.32], [0.04, 1.01, 49.97], [9.66, 2.93, 49.31], [4.03, 1.02, 48.31], [5.79, 2.97, 47.65], [1.22, 2.94, 47.4], [7.57, 1.01, 46.56], [2.49, 1.02, 46.32], [9.9, 2.96, 45.63], [4.82, 2.96, 45.39], [11.17, 1.04, 44.56], [6.6, 1.01, 44.31], [8.35, 2.96, 43.65], [2.64, 1.02, 42.6], [0.89, 2.92, 41.95], [5.46, 2.97, 41.7], [10.52, 1.03, 40.86], [4.2, 1.05, 40.62], [8.19, 2.93, 39.93], [1.86, 2.95, 39.7], [6.92, 1.0, 38.86], [0.1, 1.05, 38.61], [9.75, 2.95, 37.95], [4.0, 1.02, 36.92], [5.79, 2.93, 36.28], [1.21, 2.92, 35.96], [7.56, 0.98, 35.26], [2.52, 1.0, 34.91], [10.08, 2.92, 34.27], [4.83, 2.94, 34.02], [11.2, 1.0, 33.08], [6.69, 0.98, 32.98], [8.36, 2.91, 32.36], [2.58, 4.86, 53.97], [0.91, 6.79, 53.31], [5.46, 6.78, 53.25], [10.44, 4.86, 52.21], [4.34, 4.86, 52.08], [8.21, 6.79, 51.34], [1.77, 6.78, 51.03], [6.87, 4.86, 50.32], [0.04, 4.86, 49.97], [9.66, 6.78, 49.31], [4.03, 4.87, 48.31], [5.79, 6.81, 47.65], [1.22, 6.79, 47.4], [7.57, 4.86, 46.56], [2.49, 4.87, 46.32], [9.9, 6.81, 45.63], [4.82, 6.81, 45.39], [11.17, 4.89, 44.56], [6.6, 4.86, 44.31], [8.35, 6.81, 43.65], [2.64, 4.87, 42.6], [0.89, 6.77, 41.95], [5.46, 6.82, 41.7], [10.52, 4.87, 40.86], [4.2, 4.89, 40.62], [8.19, 6.78, 39.93], [1.86, 6.8, 39.7], [6.92, 4.85, 38.86], [0.1, 4.9, 38.61], [9.75, 6.8, 37.95], [4.0, 4.85, 36.93], [5.78, 6.77, 36.28], [1.2, 6.78, 35.96], [7.55, 4.86, 35.22], [2.51, 4.86, 34.92], [10.07, 6.8, 34.2], [4.81, 6.76, 34.02], [11.23, 4.85, 33.1], [6.63, 4.84, 32.97], [8.36, 6.79, 32.28], [2.58, 8.71, 53.97], [0.91, 10.64, 53.31], [5.46, 10.63, 53.25], [10.44, 8.71, 52.21], [4.34, 8.71, 52.08], [8.21, 10.64, 51.34], [1.77, 10.63, 51.03], [6.87, 8.71, 50.32], [0.04, 8.71, 49.97], [9.66, 10.63, 49.31], [4.03, 8.72, 48.31], [5.79, 10.66, 47.65], [1.22, 10.64, 47.4], [7.57, 8.71, 46.56], [2.49, 8.72, 46.32], [9.9, 10.66, 45.63], [4.82, 10.65, 45.39], [11.17, 8.74, 44.56], [6.6, 8.7, 44.31], [8.35, 10.66, 43.65], [2.64, 8.72, 42.6], [0.89, 10.62, 41.95], [5.46, 10.67, 41.7], [10.52, 8.72, 40.86], [4.2, 8.74, 40.62], [8.19, 10.63, 39.93], [1.86, 10.64, 39.7], [6.92, 8.7, 38.86], [0.1, 8.75, 38.61], [9.75, 10.65, 37.95], [3.99, 8.69, 36.94], [5.79, 10.62, 36.28], [1.22, 10.63, 35.95], [7.53, 8.7, 35.22], [2.53, 8.7, 34.92], [10.07, 10.61, 34.22], [4.79, 10.62, 34.05], [11.24, 8.7, 33.04], [6.7, 8.7, 32.94], [8.39, 10.61, 32.29]], "largest_force_eV_per_A": 0.056}, "notes_on_the_results": {"warnings": ["ZnIn₂Se₄'s bare levels, and so the dipole, are those of its partly filled plane, and may be far from a real surface's. So may the line-up, where the crystals hardly bond."]}, "run_times": ["structure search with the learned potential PET-MAD and D3 (232 atoms): 313 s on 16 vCPUs (Intel Xeon).", "r²SCAN+rVV10 potentials and edges of a bulk crystal in our DFT code, 2 runs (7 to 20 atoms): 6 s each on 16 vCPUs (AMD EPYC).", "HSE06 band edges of a bulk crystal in our DFT code, 2 runs (7 to 20 atoms): 12 to 18 s each on 16 vCPUs (AMD EPYC).", "r²SCAN+rVV10 relaxation of a slab in our DFT code, 3 runs (112 to 232 atoms): 189 to 750 s each on 16 vCPUs (AMD EPYC, Intel Xeon).", "r²SCAN+rVV10 single point of a slab in our DFT code, 3 runs (112 to 232 atoms): 99 to 378 s each on 16 vCPUs (Intel Xeon)."]}